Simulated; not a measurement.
{"formula": "Ag2B2SeS3", "space_group": "C2", "property": "a calculation that gave no result", "of": {"calculation": "a search for hops corrected by DFT", "settings": {"ion": "Ag", "by": "interstitial", "directions": 1}}, "method": {"name": "a search for hops corrected by DFT, for the crystal as relaxed in r²SCAN", "program": "UPET 0.3.1, and the DFT code"}, "notes": ["The remaining notes are on the crystal's structure and ground state.", "r²SCAN puts Cu's and Ag's filled d levels too high, so such a compound's gap is typically 0.6 to 1.1 eV too narrow, and can close."], "structure": {"cell": {"a": 10.075, "b": 5.472, "c": 5.699, "beta": 121.21}, "sites": [["Ag", "4c", 0.1391, 0, 0.8991], ["B", "4c", 0.1289, 0.463, 0.3893], ["Se", "2a", 0, 0.6348, 0], ["S", "2b", 0, 0.296, 0.5], ["S", "4c", 0.2593, 0.2235, 0.3529]], "relaxed_in": "r²SCAN", "starting_structure": "a guess, made by putting other elements into a known structure and scaling its cell"}, "ground_state": {"method": "r²SCAN", "program": "dft", "energy_above_hull_meV_per_atom": 83, "magnetic_order": "none"}, "notes_on_the_results": {"notes": ["No barrier is given for interstitial Ag, since one candidate hop's saddle wasn't reached or wasn't sought, and the learned potential's rough energy halfway along it, 0.46 eV in this supercell, leaves open that this hop gives a lower path, once 0.22 eV is allowed for that energy's error. The search ran in the learned potential PET-MAD, in a supercell of 48 atoms that repeats every 9.8 Å, with the crystal's lattice held. The interstitial is made by adding Ag⁺, against a uniform background charge. As the potential relaxes it in this supercell, without DFT, the interstitial can rest in several forms. Form A is at (0.50, 0.37, 0.50), with 3 S at 2.41 to 2.45 Å, 2 B at 2.89 to 2.96 Å, 2 Se at 3.00 to 3.22 Å and 2 Ag at 2.63 Å. Form B, which is 0.32 eV higher, is a pair of Ag atoms 2.56 Å apart that share one Ag site. Form C, which is 0.38 eV higher, is a pair of Ag atoms 2.57 Å apart that share one Ag site. Form D, which is 0.60 eV higher, is a pair of Ag atoms 2.60 Å apart that share one Ag site. In r²SCAN, form A is the lowest, and form B is 0.36 eV higher, form C is 0.40 eV higher and form D is 0.52 eV higher. Energies are counted from the interstitial's lowest form, and the potential's values, in the same supercell, are in brackets. Those values, all of the potential's other figures below and the lengths of the hops come from structures that the potential relaxed and DFT didn't. The interstitial's hops calculated in r²SCAN are one from form C to form C, in which 2 atoms move together, by 1.11 and 1.11 Å, with its saddle at 0.40 eV (0.40); one from form A to form C, in which 3 atoms move, but not in step, by 1.98, 1.98 and 1.11 Å, at 0.47 eV (0.41); one from form A to form C, in which 2 atoms move together, by 2.65 and 1.11 Å, at 0.48 eV (0.41); one from form B to form C, in which 3 atoms move together, by 1.62, 1.24 and 1.12 Å, at 0.50 eV (0.42); one from form B to form C, in which 3 atoms move, but not in step, by 1.53, 1.11 and 1.04 Å, at 0.51 eV (0.45); one from form B to form C, in which 4 atoms move together, by 2.52, 1.91, 1.62 and 1.24 Å, at 0.55 eV (0.49). The potential's own energies, on structures that it relaxed and DFT didn't, give 0.41 eV in this supercell. Taken as they stand, DFT's give a path along c at 0.47 eV. That figure is at best an upper limit, and doesn't count as a value. The potential's own figures are also in doubt, since the interstitial's forms shift against each other by 0.20 eV between supercells of 48 and 288 atoms. Within one search, any second potential only recalculates the energies, with no atom moved, and its figures aren't given here."]}, "run_times": {"this_calculation": ["The learned potential PET-MAD, relaxations and nudged elastic bands for an interstitial's hops, then single points of the smaller cell in PET-OMat (49 atoms, at least 10 paths, minima and saddles relaxed again with 289 atoms): 35 min on 16 vCPUs (AMD EPYC).", "The learned potential PET-MAD, finite-difference Hessian to precondition DFT's steps, 10 runs (49 atoms): 33 to 43 s each on 4 vCPUs (AMD EPYC), summing to 6.5 min.", "r²SCAN single point, 20 runs (49 atoms, 1 k-point, charged cell): 8 to 17 s each on 4 vCPUs (AMD EPYC), summing to 4.1 min.", "Together these used 9.9 vCPU-hours."]}}